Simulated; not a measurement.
{"material": "Fm-3m LaAs(100) on P6₃mc AlN(10-10)", "family": "junctions of semiconductors and insulators", "design": {"substrate": "AlN", "film": "LaAs", "fit": 1}, "method": "Our DFT code. r²SCAN+rVV10 with PAW at 480 eV and a dipole correction, on two stoichiometric slabs that meet at one interface, in vacuum. A metal's slab is about 12 Å thick, and another's about 18 to 22 Å, or less in the densest crystals. The learned potential PET-MAD, with D3, thins the strained film, relaxes each slab's far face, and searches the placings of a few stored endings. It moves a magnetic metal, and some other magnets, only as a whole, and those thin as a usual metal does. For up to three pairs of endings, DFT then relaxes up to 6 Å on each side of the interface, with the rest of the film rigid, and the same atoms of each slab alone. The values are those of the pair with the highest work of separation less the cost of its two cuts, which is the potential's less what the bare slabs gain in DFT. Band edges are the unstrained bulk crystals' in HSE06, plus spin–orbit shifts from r²SCAN in VASP where an element is as heavy as Cu (in a magnet, only with Se, Br, Te or I). They are lined up by the atoms' potentials in each slab's middle, and followed to the interface along any field there. Where a metal's carriers enter r²SCAN's own bands, they are read just behind the relaxed atoms. The crystals were relaxed once beforehand in VASP's r²SCAN+rVV10, and PET-MAD ranked their faces.", "check_against_measurements": {"summary": "The valence offsets were compared with published measurements on 103 pairs, whatever face was measured, and the conduction offsets on 40, many of them derived from measured gaps. They were 0.91 and 0.93 eV off (root mean square). Half of the valence offsets were within 0.38 eV, but 19 missed by over 1 eV, and the worst by 3.9 eV. Sorted afterwards, those with a face that is said to be made neutral by a partly filled plane, or with a warning of a field, did no better than predicting no change, and those with a gap of over 6 eV were about 1.2 eV off. The work and the dipole are unchecked. About a fifth of the library was added after this comparison: most of its magnets, ordered alloys and semimetals, every crystal of over 24 atoms, and those with Pr, Nd or a noble gas.", "properties": {"valence offset": {"bar": "missed, with a mean error in a change of 0.92 eV, against a bar of 0.35 and 1.76 for predicting no change", "least_change_taken_as_resolved": "0.95 eV"}, "conduction offset": {"bar": "missed, with a mean error in a change of 0.70 eV, against a bar of 0.35 and 1.42 for predicting no change", "least_change_taken_as_resolved": "0.95 eV"}}}, "known_limit": "Our DFT code often warns that a k-mesh, which is shifted off Γ, lacks the crystal's symmetry. For 107 bulk crystals with that warning, the HSE06 gaps were within 0.1 eV of VASP's. Its effect on the slabs is untested.", "no_result": "LaAs has no gap in HSE06 with spin–orbit coupling.", "run_times": ["r²SCAN+rVV10 potentials and edges of a bulk crystal in our DFT code, 2 runs (2 to 4 atoms): 4 to 5 s each on 16 vCPUs (AMD EPYC).", "HSE06 band edges of a bulk crystal in our DFT code, 2 runs (2 to 4 atoms): 5 to 8 s each on 16 vCPUs (AMD EPYC, Intel Xeon).", "structure search with the learned potential PET-MAD and D3 (248 atoms): 500 s on 16 vCPUs (AMD EPYC)."]}